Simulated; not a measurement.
{"subject": "Diffusion of the Si vacancy along the coincidence interface of tetragonal MoSi2(110) with Ti(0001)", "series": ["Vacancies, alone or with a guest, diffusing along the coincidence interface of tetragonal MoSi2(110) with Ti(0001), in which the moving element changes", "Diffusion of the Si vacancy along interfaces of MoSi2 (C11b), in which the liner or cap changes"], "method": "Plane-wave PAW r²SCAN, at a cutoff of 450 eV, with no spin–orbit coupling, zero-point energy, tunnelling or entropy. The periodic cell has 108 sites and one defect, 9.0 Å from its images. Its size is fixed, as are the atoms at its second interface, 13.5 Å away through the MoSi2 and 9.3 Å on the other side. The perfect crystal's cell has 81 sites, and meshes that are about as dense. The perfect crystal's lowest form was also relaxed in r²SCAN in a cell of 432 sites. That changes its lowest energy by -0.51 eV in r²SCAN, -0.42 eV in PBEsol and -0.42 eV in RPBE, and the segregation energies count from there. The perfect crystal's barriers are still the smaller cell's. A learned potential proposed the defect's forms and the hops between them, some of several atoms at once, from 4.5 Å into the MoSi2, where heights are negative, to 1.0 Å beyond the interface. An optimiser of ours then relaxed on r²SCAN's forces the forms that might be lowest, and the forms and saddles of the lowest routes, aiming at 0.03 eV/Å, on 6 k-points and with a Gaussian smearing of 0.25 eV. Those runs had no spin. Hops in which atoms pass from site to site in a ring round the cell, or that take an antisite about half its width from the rest of the defect, were left out. Each relaxed hop was traced from end to end, in steps that move no atom by more than about 1 Å, so a short one may have no points but its ends and its top. No frequencies were calculated. Each energy is a single point on 35 k-points, with a search for lower electronic states, extrapolated from a smearing of 0.15 eV. There the program solves a few k-points and interpolates to the rest, and the search's trials take a coarser mesh. The other methods are such single points on r²SCAN's deciding structures, on 35 k-points, scaled to their own volume of MoSi2: PBEsol (330 eV, lengths × 0.9978) and RPBE (330 eV, lengths × 1.0101). Lengths, charges and moments are r²SCAN's. A route is a chain of hops that carries the defect on without end, at least partly along the named direction, and its migration barrier is its highest point over that defect's lowest form. Either element could hop into the vacancy, making antisites near it (up to three in the search's starts), so the defect is any such group that lacks one Si atom, and it travels whole. Routes that need a second vacancy are left out. The clean interface has the crystal's composition, and a strongly bound defect may mean that a real one doesn't. Each migration barrier counts from the lowest state in its own cell, so where the interface binds the mover it can have a higher one than the crystal and still carry more.", "known_errors": "In random cases without a gap, a second search, twice as hard and on another potential, changed the easiest direction's value by 0.03 eV on average (2% of the mean value), and by over 0.1 eV in 4 of 32, and the other direction's by 0.02 eV on average (1% of the mean value), and by over 0.1 eV in 3 of 32. In tests, mostly of metals' grain boundaries, a new search in a cell of about twice the area changed the easiest direction's value by 0.15 eV on average (8% of the mean value), and by over 0.1 eV in 7 of 12, and the other direction's by 0.13 eV on average (6% of the mean value), and by over 0.1 eV in 3 of 11. One ordered boundary or interface at 0 K isn't a real one, which is more disordered and has many routes. In MoSi2 and WSi2 a defect's energy can converge slowly with the cell's size. So a weak binding's sign may differ at a lower coverage. ", "lab_check": "This sort missed its lab check, of activation energies along wires' interfaces. Differences between liners or caps were off by 0.39 eV, or 128% of their measured size. Real liners and caps are often amorphous, and ours are crystals.", "clean_interface": {"method": "r²SCAN", "surface_cells_of_wire_and_partner": [4, 9], "angle_between_their_shortest_lattice_vectors_deg": 0.1, "wire_strain_percent": 0, "partner_principal_strains_percent": [2.8, 2.5], "wire_thickness_A": 13.5, "partner_thickness_A": 9.2, "wire_atoms_in_a_full_layer": 12, "wire_atoms_added_at_the_interface": 0, "wires_outer_layers": [{"atoms": 12, "spacing_from_the_partners_first_layer_A": 2.31}], "pairs_across_the_interface": {"Mo-Ti": {"shortest_A": 2.55, "within_3.77_A": {"pairs_per_nm2": 26.8, "mean_A": 3.3}}, "Si-Ti": {"shortest_A": 2.43, "within_3.25_A": {"pairs_per_nm2": 24.0, "mean_A": 2.73}}}, "work_of_separation_J_m2": 3.98, "work_of_parting_one_layer_within_the_wire_J_m2": 3.75, "found_by": "learned potentials' searches over translations and the number of the wire's formula units, with the lowest forms relaxed in r²SCAN. The orientation and termination were chosen, and the interface was kept sharp."}, "in_the_perfect_crystal": [{"defect": "the Si vacancy", "searched": {"PET-MAD": {"starts": 283, "forms": 243, "paths": 24}, "r²SCAN": {"forms": 8, "paths": 1}}, "forms": [{"form": "A", "emptiest_Si_site_before_it_was_emptied": {"neighbours_A": {"Si": [2.58, 2.63, 2.63, 2.63, 2.63, 3.2, 3.2, 3.2, 3.2], "Mo": [2.6, 2.6, 2.6, 2.6, 2.62]}, "next_atom_beyond_those_A": 4.11, "Voronoi_volume_A3": 13.4}, "nearest_atom_to_that_site_now_A": 2.46, "over_the_lowest_form_eV": {"r²SCAN": 0.0}}, {"form": "B", "antisites": ["Mo on Si, 2.6 Å from the empty site"], "element_of_the_empty_site": "Mo", "emptiest_Mo_site_before_it_was_emptied": {"neighbours_A": {"Si": [2.6, 2.6, 2.6, 2.6, 2.6, 2.6, 2.6, 2.6, 2.62, 2.62], "Mo": [3.2, 3.2, 3.2, 3.2]}, "next_atom_beyond_those_A": 4.14, "Voronoi_volume_A3": 13.3}, "nearest_atom_to_that_site_now_A": 2.0, "over_the_lowest_form_eV": {"r²SCAN": 3.05}}, {"form": "C", "antisites": ["Si on Mo, 2.6 Å from the empty site"], "atoms_between_sites": ["Mo"], "element_of_the_empty_site": "Si", "emptiest_Si_site_before_it_was_emptied": {"neighbours_A": {"Si": [2.58, 2.63, 2.63, 2.63, 2.63, 3.2, 3.2, 3.2, 3.2], "Mo": [2.6, 2.6, 2.6, 2.6, 2.62]}, "next_atom_beyond_those_A": 4.11, "Voronoi_volume_A3": 13.4}, "nearest_atom_to_that_site_now_A": 1.92, "host_atoms_well_off_their_sites": 1, "over_the_lowest_form_eV": {"r²SCAN": 3.39}}, {"form": "D", "antisites": ["Si on Mo, 2.6 Å from the empty site"], "atoms_between_sites": ["Mo"], "element_of_the_empty_site": "Si", "emptiest_Si_site_before_it_was_emptied": {"neighbours_A": {"Si": [2.58, 2.63, 2.63, 2.63, 2.63, 3.2, 3.2, 3.2, 3.2], "Mo": [2.6, 2.6, 2.6, 2.6, 2.62]}, "next_atom_beyond_those_A": 4.11, "Voronoi_volume_A3": 13.4}, "nearest_atom_to_that_site_now_A": 1.8, "host_atoms_well_off_their_sites": 1, "over_the_lowest_form_eV": {"r²SCAN": 4.11}}, {"form": "E", "antisites": ["Si on Mo, 2.6 Å from the empty site"], "atoms_between_sites": ["Mo"], "element_of_the_empty_site": "Si", "emptiest_Si_site_before_it_was_emptied": {"neighbours_A": {"Si": [2.58, 2.63, 2.63, 2.63, 2.63, 3.2, 3.2, 3.2, 3.2], "Mo": [2.6, 2.6, 2.6, 2.6, 2.62]}, "next_atom_beyond_those_A": 4.11, "Voronoi_volume_A3": 13.4}, "nearest_atom_to_that_site_now_A": 1.94, "over_the_lowest_form_eV": {"r²SCAN": 4.12}}, {"form": "F", "antisites": ["Si on Mo, 2.6 Å from the empty site"], "atoms_between_sites": ["Mo"], "element_of_the_empty_site": "Si", "emptiest_Si_site_before_it_was_emptied": {"neighbours_A": {"Si": [2.58, 2.63, 2.63, 2.63, 2.63, 3.2, 3.2, 3.2, 3.2], "Mo": [2.6, 2.6, 2.6, 2.6, 2.62]}, "next_atom_beyond_those_A": 4.11, "Voronoi_volume_A3": 13.4}, "nearest_atom_to_that_site_now_A": 2.16, "over_the_lowest_form_eV": {"r²SCAN": 4.24}}, {"form": "G", "antisites": ["Mo on Si, 3.2 Å from the empty site", "Si on Mo, 2.6 Å from the empty site"], "element_of_the_empty_site": "Si", "emptiest_Si_site_before_it_was_emptied": {"neighbours_A": {"Si": [2.58, 2.63, 2.63, 2.63, 2.63, 3.2, 3.2, 3.2, 3.2], "Mo": [2.6, 2.6, 2.6, 2.6, 2.62]}, "next_atom_beyond_those_A": 4.11, "Voronoi_volume_A3": 13.4}, "nearest_atom_to_that_site_now_A": 2.5, "over_the_lowest_form_eV": {"r²SCAN": 4.43}}], "main_hops": [{"hop": 1, "between_forms": ["A", "A"], "atoms_that_move_A": [["Si", 2.36]], "Si_at_the_top": {"neighbours_A": {"Mo": [2.36, 2.36], "Si": [2.53, 2.53, 2.66, 2.66]}, "next_atom_beyond_those_A": 3.14, "Voronoi_volume_A3": 16.4, "Bader_charge_e": 0.08}, "top_over_its_two_ends_eV": {"r²SCAN": [0.58, 0.58]}, "top_over_the_lowest_form_eV": {"r²SCAN": 0.58}}], "lowest_route_in_any_direction": {"hops_in_a_repeat": 2, "repeat_A": 3.2, "highest_hop": 1, "migration_barrier_eV": {"r²SCAN": 0.58, "PBEsol": 0.59, "RPBE": 0.53}}}], "at_the_interface": [{"defect": "the Si vacancy", "searched": {"PET-MAD": {"starts": 794, "forms": 232, "paths": 78}, "r²SCAN": {"forms": 7, "paths": 6, "further_tops_looked_at": 2}}, "forms": [{"form": "A", "emptiest_Si_site_before_it_was_emptied": {"height_A": -1.45, "neighbours_A": {"Mo": [2.42, 2.59, 2.64, 2.64], "Si": [2.42, 2.56, 2.56, 2.59, 3.0, 3.0], "Ti": [2.43]}, "next_atom_beyond_those_A": 3.95, "Voronoi_volume_A3": 12.7}, "nearest_atom_to_that_site_now_A": 1.49, "host_atoms_well_off_their_sites": 1, "over_the_lowest_form_eV": {"r²SCAN": 0.0}}, {"form": "B", "emptiest_Si_site_before_it_was_emptied": {"height_A": -1.45, "neighbours_A": {"Mo": [2.42, 2.59, 2.62, 2.62], "Si": [2.43, 2.58, 2.58, 2.59, 3.0, 3.0], "Ti": [2.44]}, "next_atom_beyond_those_A": 3.96, "Voronoi_volume_A3": 12.7}, "nearest_atom_to_that_site_now_A": 1.52, "host_atoms_well_off_their_sites": 1, "over_the_lowest_form_eV": {"r²SCAN": 0.2}}, {"form": "C", "atoms_between_sites": ["Mo", "Ti"], "element_of_the_empty_site": "Mo", "emptiest_Mo_site_before_it_was_emptied": {"height_A": -1.11, "neighbours_A": {"Ti": [2.55], "Si": [2.57, 2.57, 2.67, 2.67, 2.67, 2.69, 2.69, 2.69]}, "next_atom_beyond_those_A": 3.22, "Voronoi_volume_A3": 14.7}, "nearest_atom_to_that_site_now_A": 1.68, "host_atoms_well_off_their_sites": 1, "over_the_lowest_form_eV": {"r²SCAN": 1.1}}, {"form": "D", "emptiest_Si_site_before_it_was_emptied": {"height_A": -1.03, "neighbours_A": {"Si": [2.56, 2.62, 2.71, 2.71], "Mo": [2.56, 2.6, 2.69, 2.72], "Ti": [2.63, 2.65]}, "next_atom_beyond_those_A": 3.23, "Voronoi_volume_A3": 14.1}, "nearest_atom_to_that_site_now_A": 1.63, "host_atoms_well_off_their_sites": 2, "over_the_lowest_form_eV": {"r²SCAN": 1.44}}, {"form": "E", "emptiest_Si_site_before_it_was_emptied": {"height_A": -1.05, "neighbours_A": {"Mo": [2.59, 2.59, 2.69, 2.69], "Si": [2.59, 2.68, 2.7, 2.7], "Ti": [2.64, 2.64]}, "next_atom_beyond_those_A": 3.25, "Voronoi_volume_A3": 14.2}, "nearest_atom_to_that_site_now_A": 2.31, "over_the_lowest_form_eV": {"r²SCAN": 1.77}}, {"form": "F", "emptiest_Si_site_before_it_was_emptied": {"height_A": -1.05, "neighbours_A": {"Mo": [2.58, 2.58, 2.67, 2.7], "Si": [2.59, 2.67, 2.71, 2.71], "Ti": [2.67, 2.67]}, "next_atom_beyond_those_A": 3.27, "Voronoi_volume_A3": 14.2}, "nearest_atom_to_that_site_now_A": 2.33, "over_the_lowest_form_eV": {"r²SCAN": 1.93}}], "main_hops": [{"hop": 1, "between_forms": ["B", "E"], "atoms_that_move_A": [["Si", 2.5], ["Si", 2.36], ["Ti", 0.95]], "Si_at_the_top": {"height_A": -0.81, "neighbours_A": {"Mo": [2.38, 2.41], "Ti": [2.61, 2.75, 2.81, 2.98], "Si": [2.7, 2.92]}, "next_atom_beyond_those_A": 3.23, "Voronoi_volume_A3": 16.7}, "top_over_its_two_ends_eV": {"r²SCAN": [1.92, 0.36]}, "top_over_the_lowest_form_eV": {"r²SCAN": 2.12}}], "lowest_route_along_[-111]": {"hops_in_a_repeat": 2, "repeat_A": {"[-111]": 4.54, "the normal to [-111]": 7.84}, "highest_hop": 1, "migration_barrier_eV": {"r²SCAN": 2.12, "PBEsol": 2.0, "RPBE": 1.99}}, "lowest_route_along_the_normal_to_[-111]": {"hops_in_a_repeat": 2, "repeat_A": {"[-111]": 4.54, "the normal to [-111]": 7.84}, "highest_hop": 1, "migration_barrier_eV": {"r²SCAN": 2.12, "PBEsol": 2.0, "RPBE": 1.99}}}], "result": {"in the perfect crystal": {"migration_barrier_eV": {"r²SCAN": 0.58, "PBEsol": 0.59, "RPBE": 0.53}}, "along [-111]": {"migration_barrier_eV": {"r²SCAN": 2.12, "PBEsol": 2.0, "RPBE": 1.99}}, "along the normal to [-111]": {"migration_barrier_eV": {"r²SCAN": 2.12, "PBEsol": 2.0, "RPBE": 1.99}}, "segregation_energy_eV_negative_if_bound": {"r²SCAN": -1.27, "PBEsol": -1.26, "RPBE": -1.2}, "easiest_top_over_the_lowest_state_in_the_perfect_crystal_eV": {"r²SCAN": 0.86, "PBEsol": 0.75, "RPBE": 0.79}, "easiest_direction_less_the_perfect_crystal_eV": {"r²SCAN": 1.54, "PBEsol": 1.42, "RPBE": 1.46}, "agreement": "The methods agree on the sign. In r²SCAN, PBEsol and RPBE the migration barrier is higher along the interface. They span 0.12 eV, or 8% of the largest.", "with_the_segregation_energy_counted": {"about": "That difference plus the segregation energy is the change in the activation energy of the flux that this defect carries, while it's dilute and in equilibrium with the perfect crystal. A strongly bound one soon fills its sites, and then gains less. Another defect may carry more.", "easiest_direction_less_the_perfect_crystal_eV": {"r²SCAN": 0.28, "PBEsol": 0.16, "RPBE": 0.26}, "agreement": "The methods agree on the sign. In r²SCAN, PBEsol and RPBE that flux has a higher activation energy along the interface. They span 0.12 eV, or 43% of the largest."}, "log10_rates": {"about": "The common logarithm of (kT/h) exp(−E/kT), per second, with that migration barrier as E. The prefactor is assumed, and entropies and correlation are left out, so it may be off by a few powers of ten. It's for a defect that is already there.", "at_100_C": {"easiest direction": {"r²SCAN": -15.7, "PBEsol": -14.1, "RPBE": -14.0, "spread": 1.7}, "perfect crystal": {"r²SCAN": 5.1, "PBEsol": 4.9, "RPBE": 5.7, "spread": 0.8}}, "at_400_C": {"easiest direction": {"r²SCAN": -2.7, "PBEsol": -1.8, "RPBE": -1.8, "spread": 0.9}, "perfect crystal": {"r²SCAN": 8.8, "PBEsol": 8.7, "RPBE": 9.2, "spread": 0.5}}}}, "structures": {"of": "the Si vacancy, at the interface, relaxed in r²SCAN", "cell_A": [[9.0347, 0.0, 0.0], [4.4959, 7.8367, 0.0], [-0.3944, -0.2284, 22.7739]], "interface_at_z_A": 11.39, "symbols": "Mo Mo Mo Mo Ti Ti Ti Ti Ti Ti Ti Ti Ti Si Si Si Si Si Si Si Si Mo Mo Mo Mo Mo Mo Mo Mo Mo Mo Mo Mo Mo Mo Mo Mo Mo Mo Mo Mo Ti Ti Ti Ti Ti Ti Ti Ti Ti Ti Ti Ti Ti Ti Ti Ti Ti Ti Ti Ti Ti Ti Ti Ti Ti Ti Ti Si Si Si Si Si Si Si Si Si Si Si Si Si Si Si Si Si Si Si Si Si Si Si Si Si Si Si Si Si Si Si Si Si Si Si Si Si Si Si", "lowest_form_A": [[8.25, 0.44, 21.75], [3.74, 0.44, 21.77], [10.5, 4.36, 21.64], [5.99, 4.35, 21.75], [4.44, 4.38, 19.38], [5.99, 6.97, 19.55], [2.94, 1.77, 19.32], [7.57, 4.38, 19.37], [8.99, 6.92, 19.32], [5.99, 1.74, 19.54], [10.52, 4.36, 19.08], [12.01, 6.93, 19.38], [9.07, 1.8, 19.37], [1.51, 1.67, 21.55], [8.19, 3.02, 21.57], [5.98, 1.74, 21.97], [3.77, 3.0, 21.55], [3.79, 5.7, 21.58], [10.47, 7.03, 21.55], [8.19, 5.73, 21.55], [6.0, 6.98, 21.98], [5.23, 6.53, 1.22], [9.77, 6.54, 1.16], [3.0, 2.63, 1.16], [7.54, 2.64, 1.22], [6.38, 4.59, 3.45], [10.9, 4.59, 3.43], [4.14, 0.67, 3.47], [8.65, 0.67, 3.45], [7.52, 2.63, 5.72], [3.0, 2.63, 5.71], [9.76, 6.54, 5.71], [5.25, 6.55, 5.71], [8.65, 0.67, 8.0], [4.15, 0.68, 7.97], [10.87, 4.57, 7.92], [6.38, 4.58, 8.0], [5.2, 6.52, 10.18], [9.82, 6.51, 10.18], [2.99, 2.69, 10.18], [7.52, 2.63, 10.29], [4.58, 2.59, 12.49], [6.09, 5.21, 12.55], [3.0, 0.01, 11.42], [7.54, 2.64, 12.83], [8.96, 5.2, 12.46], [6.02, 0.1, 12.49], [1.44, 2.6, 12.46], [3.03, 5.26, 12.38], [0.01, 0.1, 12.55], [4.49, 4.36, 14.74], [6.02, 6.99, 14.78], [3.0, 1.69, 14.71], [7.5, 4.4, 14.87], [8.96, 7.01, 14.71], [5.96, 1.72, 14.87], [10.54, 4.38, 14.68], [12.01, 6.98, 14.74], [9.05, 1.73, 14.87], [4.52, 2.62, 17.13], [5.99, 5.3, 17.14], [2.97, -0.0, 17.02], [7.48, 2.61, 17.17], [9.02, 5.28, 17.02], [6.02, 0.03, 17.12], [1.52, 2.61, 17.02], [3.03, 5.26, 17.02], [0.04, -0.03, 17.14], [3.04, 0.03, 1.25], [9.78, 1.33, 1.17], [7.53, 0.01, 1.17], [5.24, 1.31, 1.25], [5.25, 3.94, 1.17], [12.01, 5.23, 1.09], [9.79, 3.94, 1.09], [7.52, 5.24, 1.17], [8.65, 5.89, 3.44], [6.36, 7.19, 3.47], [4.12, 5.89, 3.46], [10.88, 7.19, 3.44], [6.4, 1.98, 3.48], [4.11, 3.28, 3.44], [1.88, 1.99, 3.44], [8.64, 3.28, 3.46], [9.77, 3.93, 5.7], [7.5, 5.23, 5.74], [5.27, 3.94, 5.72], [2.98, 5.23, 5.69], [7.53, 0.03, 5.72], [5.25, 1.32, 5.76], [3.01, 0.02, 5.74], [0.74, 1.31, 5.74], [1.89, 1.96, 8.01], [8.64, 3.28, 8.04], [6.4, 1.98, 8.07], [4.13, 3.27, 7.99], [4.15, 5.91, 7.9], [10.89, 7.2, 7.99], [8.63, 5.92, 8.01], [1.91, -0.62, 8.1], [0.86, 1.22, 10.25], [7.55, -0.03, 10.34], [5.15, 1.26, 10.28], [5.23, 3.98, 10.34], [3.0, 5.24, 9.93], [9.81, 3.95, 10.29], [7.48, 5.38, 10.25]], "top_of_the_easiest_route_A": [[8.25, 0.44, 21.75], [3.74, 0.44, 21.77], [10.5, 4.36, 21.64], [5.99, 4.35, 21.75], [4.44, 4.38, 19.38], [5.99, 6.97, 19.55], [2.94, 1.77, 19.32], [7.57, 4.38, 19.37], [8.99, 6.92, 19.32], [5.99, 1.74, 19.54], [10.52, 4.36, 19.08], [12.01, 6.93, 19.38], [9.07, 1.8, 19.37], [1.51, 1.67, 21.55], [8.19, 3.02, 21.57], [5.98, 1.74, 21.97], [3.77, 3.0, 21.55], [3.79, 5.7, 21.58], [10.47, 7.03, 21.55], [8.19, 5.73, 21.55], [6.0, 6.98, 21.98], [5.25, 6.53, 1.22], [9.8, 6.54, 1.16], [3.03, 2.63, 1.16], [7.57, 2.64, 1.21], [6.44, 4.58, 3.45], [10.95, 4.58, 3.43], [4.19, 0.67, 3.46], [8.7, 0.67, 3.45], [7.6, 2.62, 5.72], [3.08, 2.63, 5.71], [9.85, 6.54, 5.7], [5.32, 6.54, 5.7], [8.75, 0.66, 8.02], [4.22, 0.66, 7.9], [10.99, 4.56, 7.96], [6.5, 4.59, 7.93], [5.33, 6.57, 10.19], [9.85, 6.48, 10.19], [3.08, 2.6, 10.27], [7.82, 2.62, 10.28], [4.06, 2.58, 12.76], [5.66, 4.92, 12.14], [2.62, -0.05, 12.42], [7.19, 2.58, 12.72], [8.79, 5.12, 12.55], [5.72, 0.16, 12.26], [1.19, 2.59, 12.57], [2.66, 5.3, 12.42], [-0.2, 0.06, 12.61], [4.3, 4.49, 14.71], [5.87, 6.84, 14.77], [2.66, 1.57, 14.82], [7.22, 4.34, 14.78], [8.82, 7.08, 14.71], [5.84, 1.68, 14.88], [10.45, 4.28, 14.78], [11.68, 6.98, 14.72], [8.81, 1.79, 14.86], [4.38, 2.65, 17.06], [5.91, 5.26, 17.14], [2.86, -0.05, 17.13], [7.38, 2.62, 17.19], [8.89, 5.26, 16.98], [5.92, 0.03, 17.13], [1.38, 2.58, 17.07], [2.95, 5.29, 17.04], [-0.06, -0.04, 17.08], [3.06, 0.03, 1.25], [9.81, 1.33, 1.17], [7.55, 0.01, 1.17], [5.27, 1.31, 1.25], [5.28, 3.94, 1.17], [12.04, 5.23, 1.09], [9.81, 3.94, 1.1], [7.54, 5.24, 1.16], [8.71, 5.89, 3.44], [6.41, 7.19, 3.46], [4.17, 5.89, 3.46], [10.94, 7.18, 3.44], [6.46, 1.98, 3.47], [4.16, 3.28, 3.44], [1.94, 1.98, 3.45], [8.7, 3.28, 3.46], [9.86, 3.93, 5.71], [7.57, 5.22, 5.73], [5.34, 3.93, 5.72], [3.05, 5.22, 5.71], [7.61, 0.02, 5.74], [5.34, 1.32, 5.72], [3.1, 0.02, 5.73], [0.81, 1.31, 5.74], [1.99, 1.97, 8.02], [8.75, 3.27, 8.02], [6.49, 1.99, 8.1], [4.26, 3.25, 8.06], [4.26, 5.88, 7.94], [10.96, 7.22, 8.02], [8.74, 5.88, 7.97], [6.47, 7.18, 7.95], [3.25, 0.02, 10.03], [0.92, 1.19, 10.39], [7.56, -0.06, 10.31], [5.47, 2.39, 10.58], [3.26, 5.15, 10.0], [9.98, 4.02, 10.38], [7.53, 5.22, 10.23]]}, "run_times": ["search for forms and paths on the learned potential PET-MAD (107 atoms): 4,551 s on 16 vCPUs (AMD EPYC).", "r²SCAN relaxations of forms, paths and saddles in the DFT code, 20 runs (80 to 107 atoms): 98 to 3,330 s each on 8 vCPUs (AMD EPYC, Intel Xeon).", "search for forms and paths on the learned potential PET-MAD, 9 runs (80 to 107 atoms): 2 to 1,062 s each on 8 vCPUs (AMD EPYC, Intel Xeon).", "r²SCAN single point, with a search for lower electronic states, in the DFT code, 20 runs (80 to 108 atoms): 217 to 3,980 s each on 8 vCPUs (AMD EPYC, Intel Xeon).", "PBEsol stresses of the perfect crystal, for its lattice, in the DFT code (3 atoms): 20 s on 16 vCPUs (AMD EPYC).", "PBEsol single point, with a search for lower electronic states, in the DFT code, 8 runs (80 to 108 atoms): 68 to 1,277 s each on 8 vCPUs (AMD EPYC, Intel Xeon).", "RPBE stresses of the perfect crystal, for its lattice, in the DFT code (3 atoms): 19 s on 16 vCPUs (AMD EPYC).", "RPBE single point, with a search for lower electronic states, in the DFT code, 8 runs (80 to 108 atoms): 96 to 1,560 s each on 8 vCPUs (AMD EPYC, Intel Xeon).", "r²SCAN relaxation (80 atoms): 115 s on 8 vCPUs (Intel Xeon).", "rev-vdW-DF2 stresses of the perfect crystal, for its lattice, in the DFT code (3 atoms): 36 s on 16 vCPUs (Intel Xeon).", "rev-vdW-DF2 single point, with a search for lower electronic states, in the DFT code, 2 runs (80 to 81 atoms): 86 to 112 s each on 8 vCPUs (AMD EPYC).", "r²SCAN relaxation (431 atoms): 16 s on one H100.", "r²SCAN single point, with a search for lower electronic states, in the DFT code, 2 runs (431 to 432 atoms): 56 to 69 s each on one H100.", "PBEsol single point, with a search for lower electronic states, in the DFT code, 2 runs (431 to 432 atoms): 24 to 35 s each on one H100.", "RPBE single point, with a search for lower electronic states, in the DFT code, 2 runs (431 to 432 atoms): 19 to 32 s each on one H100.", "rev-vdW-DF2 single point, with a search for lower electronic states, in the DFT code, 2 runs (431 to 432 atoms): 22 to 34 s each on one H100."]}